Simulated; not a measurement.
{"material": "F-43m ScNiSb(110) on Imma SiB₃(010)", "family": "junctions of semiconductors and insulators", "design": {"substrate": "SiB3", "film": "ScNiSb", "fit": 1}, "method": "One abrupt interface between two stoichiometric slabs in vacuum, at 0 K, with the film strained to the substrate. Indices are on the axes of each space group's standard setting. Each crystal was relaxed beforehand in r²SCAN+rVV10 in VASP. The learned potential PET-MAD ranked its faces and endings, and with D3 chose the arrangement, and but for magnetic metals and some other magnets set the film's thinning and inner displacements and each slab's far face, which DFT holds as they are. r²SCAN+rVV10 in our DFT code (PAW, 480 eV, dipole correction) relaxed up to 6 Å on each side of the interface, and the same atoms of each slab alone, for up to three pairs of endings. The values are those of the pair with the highest work of separation less the cost of its two cuts, which is the potential's less what the bare slabs gain in DFT. Band edges are those of the unstrained bulk crystals in HSE06, plus any spin–orbit shift from r²SCAN in VASP, lined up by the atoms' potentials in each slab's middle, and followed to the interface along any field there.", "check_against_measurements": {"summary": "The valence offsets were compared with published measurements on 103 pairs, whatever face was measured, and the conduction offsets on 40, many of them derived from measured gaps. They were 0.91 and 0.93 eV off (root mean square). Half of the valence offsets were within 0.38 eV, but 19 missed by over 1 eV, and the worst by 3.9 eV. Sorted afterwards, those with a face that is said to be made neutral by a partly filled plane, or with a warning of a field, did no better than predicting no change, and those with a gap of over 6 eV were about 1.2 eV off. The work and the dipole are unchecked. About a fifth of the library was added after this comparison: most of its magnets, ordered alloys and semimetals, every crystal of over 24 atoms, and those with Pr, Nd or a noble gas.", "properties": {"valence offset": {"bar": "missed, with a mean error in a change of 0.92 eV, against a bar of 0.35 and 1.76 for predicting no change", "least_change_taken_as_resolved": "0.95 eV"}, "conduction offset": {"bar": "missed, with a mean error in a change of 0.70 eV, against a bar of 0.35 and 1.42 for predicting no change", "least_change_taken_as_resolved": "0.95 eV"}}}, "known_limit": "Our DFT code often warns that a k-mesh, which is shifted off Γ, lacks the crystal's symmetry. For 107 bulk crystals with that warning, the HSE06 gaps were within 0.1 eV of VASP's. Its effect on the slabs is untested.", "warnings": ["Only those faces of SiB₃ that have small cells were tried, so it may have one of lower energy.", "Nothing tests how far the two crystals would react in time, or whether this interface could be grown. Other faces, endings or oxygen contents can give very different values."], "caution": "Some of these results are doubtful; see the notes after them.", "substrate": {"formula": "SiB3", "space_group": "Imma", "lattice_lengths_A": [8.352, 12.542, 6.2], "face": "(010)", "cells_in_the_ending": 1, "outer_planes_before_relaxing": "Si₂, Si₂ at 1.2 Å, B₄ at 1.7 Å, B₄ at 2.2 Å (the cut goes through a plane of Si₄, and leaves it partly filled, with Si₂)", "on_the_relaxed_bare_face": "each element's outermost atom lies at a depth of 0.0 Å for Si and 1.2 Å for B", "hse06_gap_eV": 2.19, "r2scan_rvv10_gap_without_spin_orbit_coupling_eV": 1.53, "spin_orbit_coupling_included": false, "bare_ionisation_energy_eV": 5.92, "bare_electron_affinity_eV": 3.73}, "film": {"formula": "ScNiSb", "space_group": "F-43m", "lattice_lengths_A": [6.066, 6.066, 6.066], "face": "(110)", "cells_in_the_ending": 1, "outer_planes_before_relaxing": "ScNiSb, ScNiSb at 2.1 Å", "on_the_relaxed_bare_face": "each element's outermost atom lies at a depth of 0.0 Å for Sb, 0.2 Å for Sc and 0.3 Å for Ni", "note": "The lattice lengths are the unstrained crystal's, and the bare levels the strained film's.", "hse06_gap_eV": 0.36, "r2scan_rvv10_gap_without_spin_orbit_coupling_eV": 0.35, "spin_orbit_coupling_included": true, "bare_ionisation_energy_eV": 3.97, "bare_electron_affinity_eV": 3.61}, "fit": "2 cells of ScNiSb(110) on 1 of SiB₃(010), with [001] along [001], in 51.8 Å² and 194 atoms; the film is strained by +2.2% and −2.6% in the plane and +0.3% along its normal", "values": {"valence_offset_eV": 1.3, "conduction_offset_eV": -0.53, "work_of_separation_J_per_m2": 2.54, "shortest_distance_across_A": 2.13, "interface_dipole_eV": -0.66, "alignment": "straddling (type I), with the lower conduction edge in ScNiSb and the higher valence edge in ScNiSb"}, "standard_errors": {}, "definitions": {"valence_offset_eV": "The film's valence edge less the substrate's.", "conduction_offset_eV": "The film's conduction edge less the substrate's.", "work_of_separation_J_per_m2": "The energy to part the interface into two relaxed slabs, with the film still strained.", "shortest_distance_across_A": "The shortest distance between an atom of the substrate and one of the film.", "interface_dipole_eV": "How far joining raises the film's levels against the substrate's, from where a common vacuum level puts them."}, "search": ["the learned potential PET-MAD, with D3's dispersion, relaxed 32 placings, and has a work of separation of 2.67 J/m² for this one", "SiB₃ ends, before relaxing and in one cell of its face, in Si₂, Si₂ at 1.2 Å, B₄ at 1.7 Å, B₄ at 2.2 Å (the cut goes through a plane of Si₄, and leaves it partly filled, with Si₂)", "ScNiSb ends, before relaxing and in one cell of its face, in ScNiSb, ScNiSb at 2.1 Å"], "other_endings": [], "bonding": "shortest distance across 2.13 Å (Ni–B, the film's atom first); contacts within 1.17 times their covalent radii and 0.7 Å of both atoms' shortest: Ni–B 1.9 per nm² at 2.13 Å, Ni–Si 7.7 per nm² at 2.28–2.69 Å, Sb–Si 5.8 per nm² at 2.53–2.92 Å, Sc–Si 5.8 per nm² at 2.64–2.78 Å, Sc–B 1.9 per nm² at 2.85 Å", "structure": {"cell_A": [[6.2, 0.0, 0.0], [0.0, 8.352, 0.0], [0.0, 0.0, 61.44]], "symbols": "Si Si Si Si B B B B B B B B B B B B B B B B B B B B B B B B Si Si Si Si Si Si Si Si B B B B B B B B B B B B B B B B B B B B B B B B Si Si Si Si Si Si Si Si B B B B B B B B B B B B B B B B B B B B B B B B Si Si Si Si Si Si Si Si B B B B B B B B B B B B B B B B B B B B B B B B Si Si Si Si Sc Ni Sb Sc Ni Sb Sc Ni Sb Sc Ni Sb Sc Ni Sb Sc Ni Sb Sc Ni Sb Sc Ni Sb Sc Ni Sb Sc Ni Sb Sc Ni Sb Sc Ni Sb Sc Ni Sb Sc Ni Sb Sc Ni Sb Sc Ni Sb Sc Ni Sb Sc Ni Sb Sc Ni Sb Sc Ni Sb Sc Ni Sb Sc Ni Sb", "substrate_atoms": 128, "positions_from_the_learned_potential_A": [[3.73, 2.21, 7.03], [6.02, 2.19, 6.62], [3.08, 4.14, 7.98], [6.2, 0.41, 8.02], [6.16, 3.22, 8.5], [3.13, 7.54, 8.64], [6.15, 4.95, 8.67], [3.14, 0.93, 8.51], [1.4, 4.17, 8.99], [1.7, 0.03, 8.98], [4.74, 4.17, 9.09], [4.54, 8.35, 9.09], [0.97, 2.71, 9.93], [2.12, 6.89, 9.89], [0.94, 5.65, 9.9], [2.14, 1.47, 9.93], [5.24, 5.65, 9.96], [4.07, 1.46, 9.99], [5.23, 2.71, 10.01], [4.06, 6.88, 9.95], [1.43, 4.19, 10.8], [1.66, 8.35, 10.8], [4.81, 4.18, 10.89], [4.48, 8.33, 10.89], [0.03, 5.11, 11.35], [3.07, 0.9, 11.35], [0.03, 3.27, 11.35], [3.06, 7.42, 11.34], [3.11, 4.18, 11.88], [6.18, 8.35, 11.88], [0.39, 6.11, 13.07], [2.71, 6.42, 13.07], [0.39, 2.24, 13.07], [2.71, 1.94, 13.07], [6.18, 0.0, 14.26], [3.12, 4.18, 14.26], [3.08, 7.43, 14.79], [0.02, 3.25, 14.79], [3.08, 0.93, 14.79], [0.02, 5.1, 14.79], [4.49, 0.0, 15.27], [4.81, 4.18, 15.27], [1.68, 0.0, 15.33], [1.42, 4.18, 15.33], [4.06, 6.89, 16.18], [5.24, 2.71, 16.18], [4.06, 1.46, 16.18], [5.24, 5.64, 16.18], [2.14, 1.46, 16.22], [0.96, 5.64, 16.22], [2.14, 6.89, 16.22], [0.96, 2.71, 16.22], [4.52, 0.0, 17.07], [4.78, 4.18, 17.07], [1.71, 0.0, 17.14], [1.39, 4.18, 17.14], [3.12, 0.93, 17.62], [6.18, 5.1, 17.62], [3.12, 7.43, 17.62], [6.18, 3.25, 17.62], [0.02, 0.0, 18.14], [3.08, 4.18, 18.14], [3.49, 1.94, 19.34], [5.81, 2.24, 19.34], [3.49, 6.42, 19.34], [5.81, 6.11, 19.34], [3.08, 4.18, 20.53], [0.02, 0.0, 20.53], [6.18, 3.25, 21.06], [3.12, 7.43, 21.06], [6.18, 5.1, 21.06], [3.12, 0.93, 21.06], [1.39, 4.18, 21.54], [1.71, 0.0, 21.54], [4.78, 4.18, 21.6], [4.52, 0.0, 21.6], [0.96, 2.71, 22.45], [2.14, 6.89, 22.45], [0.96, 5.64, 22.45], [2.14, 1.46, 22.45], [5.24, 5.64, 22.49], [4.06, 1.46, 22.49], [5.24, 2.71, 22.49], [4.06, 6.89, 22.49], [1.42, 4.18, 23.34], [1.68, 0.0, 23.34], [4.81, 4.18, 23.41], [4.49, 0.0, 23.41], [0.02, 5.1, 23.89], [3.08, 0.93, 23.89], [0.02, 3.25, 23.89], [3.08, 7.43, 23.89], [3.12, 4.18, 24.41], [6.18, 0.0, 24.41], [0.39, 6.11, 25.61], [2.71, 6.42, 25.61], [0.39, 2.24, 25.61], [2.71, 1.94, 25.61], [6.16, 8.33, 26.81], [3.11, 4.2, 26.8], [3.07, 7.39, 27.38], [0.01, 3.31, 27.24], [3.07, 0.87, 27.29], [0.01, 5.14, 27.35], [4.47, 8.35, 27.84], [4.81, 4.2, 27.78], [1.66, 8.32, 27.87], [1.4, 4.21, 27.84], [4.08, 6.93, 28.83], [5.23, 2.69, 28.58], [4.01, 1.49, 28.65], [5.22, 5.61, 28.8], [2.13, 1.47, 28.66], [0.95, 5.61, 28.83], [2.09, 6.91, 28.85], [0.96, 2.7, 28.6], [4.48, 0.16, 29.67], [4.79, 4.04, 29.58], [1.64, 0.09, 29.66], [1.39, 4.07, 29.63], [3.02, 1.04, 30.17], [6.17, 4.95, 30.17], [3.1, 7.55, 30.23], [0.0, 3.04, 30.03], [6.19, 0.9, 30.51], [3.1, 3.91, 30.61], [3.3, 6.11, 31.69], [5.79, 5.87, 31.93], [3.39, 8.29, 54.64], [1.79, 2.02, 54.5], [0.29, 8.28, 54.82], [0.31, 2.02, 52.56], [4.96, 8.28, 52.52], [3.41, 2.02, 52.53], [3.42, 8.28, 50.39], [1.86, 2.02, 50.39], [0.3, 8.28, 50.39], [0.31, 2.02, 48.26], [4.96, 8.28, 48.26], [3.4, 2.02, 48.26], [3.41, 8.28, 46.11], [1.86, 2.02, 46.11], [0.3, 8.28, 46.11], [0.31, 2.02, 43.96], [4.96, 8.28, 43.96], [3.4, 2.02, 43.96], [3.41, 8.28, 41.81], [1.86, 2.02, 41.81], [0.3, 8.28, 41.81], [0.31, 2.02, 39.66], [4.96, 8.28, 39.66], [3.4, 2.02, 39.65], [3.43, 8.27, 37.5], [1.86, 2.0, 37.55], [0.29, 8.28, 37.51], [0.38, 2.0, 35.41], [4.95, 8.3, 35.27], [3.43, 1.99, 35.42], [3.35, 0.24, 32.82], [2.05, 2.17, 31.68], [0.31, 0.05, 33.1], [3.39, 4.11, 54.64], [1.79, 6.19, 54.5], [0.29, 4.11, 54.82], [0.31, 6.2, 52.56], [4.96, 4.11, 52.52], [3.41, 6.2, 52.53], [3.42, 4.11, 50.39], [1.86, 6.19, 50.39], [0.3, 4.11, 50.39], [0.31, 6.2, 48.26], [4.96, 4.11, 48.26], [3.4, 6.2, 48.26], [3.41, 4.11, 46.11], [1.86, 6.2, 46.11], [0.3, 4.11, 46.11], [0.31, 6.2, 43.96], [4.96, 4.11, 43.96], [3.4, 6.2, 43.96], [3.41, 4.11, 41.81], [1.86, 6.2, 41.81], [0.3, 4.11, 41.81], [0.31, 6.2, 39.66], [4.96, 4.11, 39.66], [3.4, 6.2, 39.65], [3.41, 4.13, 37.51], [1.86, 6.2, 37.52], [0.31, 4.11, 37.54], [0.24, 6.21, 35.38], [4.95, 4.1, 35.47], [3.35, 6.25, 35.32], [3.36, 4.0, 33.35], [1.65, 6.25, 33.28], [0.36, 3.93, 33.36]], "relaxed_positions_A": [[3.73, 2.21, 7.03], [6.02, 2.19, 6.62], [3.08, 4.14, 7.98], [6.2, 0.41, 8.02], [6.16, 3.22, 8.5], [3.13, 7.54, 8.64], [6.15, 4.95, 8.67], [3.14, 0.93, 8.51], [1.4, 4.17, 8.99], [1.7, 0.03, 8.98], [4.74, 4.17, 9.09], [4.54, 8.35, 9.09], [0.97, 2.71, 9.93], [2.12, 6.89, 9.89], [0.94, 5.65, 9.9], [2.14, 1.47, 9.93], [5.24, 5.65, 9.96], [4.07, 1.46, 9.99], [5.23, 2.71, 10.01], [4.06, 6.88, 9.95], [1.43, 4.19, 10.8], [1.66, 8.35, 10.8], [4.81, 4.18, 10.89], [4.48, 8.33, 10.89], [0.03, 5.11, 11.35], [3.07, 0.9, 11.35], [0.03, 3.27, 11.35], [3.06, 7.42, 11.34], [3.11, 4.18, 11.88], [6.18, 8.35, 11.88], [0.39, 6.11, 13.07], [2.71, 6.42, 13.07], [0.39, 2.24, 13.07], [2.71, 1.94, 13.07], [6.18, 0.0, 14.26], [3.12, 4.18, 14.26], [3.08, 7.43, 14.79], [0.02, 3.25, 14.79], [3.08, 0.93, 14.79], [0.02, 5.1, 14.79], [4.49, 0.0, 15.27], [4.81, 4.18, 15.27], [1.68, 0.0, 15.33], [1.42, 4.18, 15.33], [4.06, 6.89, 16.18], [5.24, 2.71, 16.18], [4.06, 1.46, 16.18], [5.24, 5.64, 16.18], [2.14, 1.46, 16.22], [0.96, 5.64, 16.22], [2.14, 6.89, 16.22], [0.96, 2.71, 16.22], [4.52, 0.0, 17.07], [4.78, 4.18, 17.07], [1.71, 0.0, 17.14], [1.39, 4.18, 17.14], [3.12, 0.93, 17.62], [6.18, 5.1, 17.62], [3.12, 7.43, 17.62], [6.18, 3.25, 17.62], [0.02, 0.0, 18.14], [3.08, 4.18, 18.14], [3.49, 1.94, 19.34], [5.81, 2.24, 19.34], [3.49, 6.42, 19.34], [5.81, 6.11, 19.34], [3.08, 4.18, 20.53], [0.02, 0.0, 20.53], [6.18, 3.25, 21.06], [3.12, 7.43, 21.06], [6.18, 5.1, 21.06], [3.12, 0.93, 21.06], [1.39, 4.18, 21.54], [1.71, 0.0, 21.54], [4.78, 4.18, 21.6], [4.52, 0.0, 21.6], [0.96, 2.71, 22.45], [2.14, 6.89, 22.45], [0.96, 5.64, 22.45], [2.14, 1.46, 22.45], [5.24, 5.64, 22.49], [4.06, 1.46, 22.49], [5.24, 2.71, 22.49], [4.06, 6.89, 22.49], [1.42, 4.18, 23.34], [1.68, 0.0, 23.34], [4.81, 4.18, 23.41], [4.49, 0.0, 23.41], [0.02, 5.1, 23.89], [3.08, 0.93, 23.89], [0.02, 3.25, 23.89], [3.08, 7.43, 23.89], [3.12, 4.18, 24.41], [6.18, 0.0, 24.41], [0.39, 6.11, 25.61], [2.71, 6.42, 25.61], [0.39, 2.24, 25.61], [2.71, 1.94, 25.61], [6.16, 8.31, 26.81], [3.1, 4.21, 26.8], [3.08, 7.37, 27.41], [-0.01, 3.3, 27.25], [3.08, 0.87, 27.3], [-0.01, 5.14, 27.36], [4.47, 8.34, 27.85], [4.8, 4.19, 27.8], [1.66, 8.32, 27.87], [1.4, 4.2, 27.84], [4.08, 6.92, 28.85], [5.22, 2.68, 28.59], [4.01, 1.48, 28.66], [5.22, 5.6, 28.82], [2.13, 1.46, 28.66], [0.94, 5.6, 28.84], [2.08, 6.9, 28.86], [0.95, 2.7, 28.62], [4.49, 0.14, 29.69], [4.78, 4.03, 29.6], [1.63, 0.09, 29.68], [1.38, 4.07, 29.64], [3.03, 1.03, 30.17], [6.16, 4.94, 30.19], [3.1, 7.54, 30.24], [-0.01, 3.03, 30.05], [6.18, 0.89, 30.58], [3.09, 3.85, 30.63], [3.26, 6.09, 31.69], [5.81, 5.89, 31.95], [3.41, 8.32, 54.72], [1.82, 2.05, 54.58], [0.32, 8.32, 54.9], [0.33, 2.05, 52.64], [4.98, 8.32, 52.6], [3.44, 2.05, 52.6], [3.44, 8.32, 50.47], [1.89, 2.05, 50.47], [0.32, 8.32, 50.47], [0.34, 2.06, 48.34], [4.99, 8.32, 48.34], [3.42, 2.05, 48.34], [3.44, 8.32, 46.19], [1.89, 2.06, 46.19], [0.32, 8.32, 46.19], [0.34, 2.06, 44.04], [4.99, 8.32, 44.04], [3.42, 2.05, 44.04], [3.44, 8.32, 41.89], [1.89, 2.06, 41.89], [0.32, 8.32, 41.88], [0.34, 2.06, 39.73], [4.99, 8.32, 39.73], [3.42, 2.05, 39.73], [3.46, 8.31, 37.57], [1.88, 2.04, 37.61], [0.32, 8.32, 37.58], [0.41, 2.03, 35.46], [4.98, 8.33, 35.34], [3.45, 2.03, 35.45], [3.45, 0.14, 32.9], [2.08, 2.1, 31.74], [0.37, 0.08, 33.17], [3.41, 4.14, 54.72], [1.82, 6.23, 54.58], [0.32, 4.14, 54.9], [0.33, 6.23, 52.64], [4.98, 4.14, 52.6], [3.44, 6.23, 52.6], [3.44, 4.14, 50.47], [1.89, 6.23, 50.47], [0.32, 4.14, 50.47], [0.34, 6.23, 48.34], [4.99, 4.14, 48.34], [3.42, 6.23, 48.34], [3.44, 4.14, 46.19], [1.89, 6.23, 46.19], [0.32, 4.14, 46.19], [0.34, 6.23, 44.04], [4.99, 4.14, 44.04], [3.42, 6.23, 44.04], [3.44, 4.14, 41.89], [1.89, 6.23, 41.89], [0.32, 4.14, 41.88], [0.34, 6.23, 39.73], [4.99, 4.14, 39.73], [3.42, 6.23, 39.73], [3.44, 4.15, 37.58], [1.88, 6.24, 37.58], [0.33, 4.14, 37.6], [0.26, 6.24, 35.46], [4.98, 4.14, 35.52], [3.36, 6.28, 35.39], [3.4, 4.08, 33.39], [1.68, 6.25, 33.31], [0.37, 3.97, 33.41]], "largest_force_eV_per_A": 0.023}, "notes_on_the_results": {"warnings": ["The slab of SiB₃ carries a field, by which its levels are put 0.15 eV higher at the interface than in its middle. The values are less sure for that.", "Alone, the slab of SiB₃ has states deep in its gap, as a face that isn't fully reconstructed does. Its bare levels, the dipole and the work may therefore be far from a real surface's, and so may the line-up where the crystals hardly bond.", "The joined cell has next to no gap in r²SCAN, so the offsets depend on how the states there are filled.", "The joined cell has rearranged, moving an atom of Ni in ScNiSb by 1.6 Å, and another search could end elsewhere."]}, "run_times": ["structure search with the learned potential PET-MAD and D3 (194 atoms): 949 s on 16 vCPUs (AMD EPYC).", "r²SCAN+rVV10 potentials and edges of a bulk crystal in our DFT code, 2 runs (3 to 32 atoms): 5 to 14 s each on 16 vCPUs (AMD EPYC).", "HSE06 band edges of a bulk crystal in our DFT code, 2 runs (3 to 32 atoms): 16 to 17 s each on 16 vCPUs (AMD EPYC, Intel Xeon).", "r²SCAN+rVV10 relaxation of a slab in our DFT code, 3 runs (66 to 194 atoms): 189 to 992 s each on 16 vCPUs (Intel Xeon).", "r²SCAN+rVV10 single point of a slab in our DFT code, 3 runs (66 to 194 atoms): 95 to 308 s each on 16 vCPUs (Intel Xeon)."]}